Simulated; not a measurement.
{"formula": "Fr4Ag3F10", "space_group": "I4/mmm", "property": "plasma frequency and Fermi velocity", "method": {"name": "r²SCAN", "program": "The DFT code and BoltzTraP2 26.3.1", "known_error": "In our tests on 28 metals, its plasma frequencies missed the measured ones by 13% in the median and were mostly too high, most of all in the magnets Fe and FeSn, at 1.7 and 2.6 times the measured."}, "notes": ["BoltzTraP2 interpolated the bands from 157 irreducible k-points. The sums over the Fermi surface are at 300 K, without spin–orbit coupling. The plasma frequency is Drude's, unscreened. All electrons are taken to have one mean free path λ, which isn't calculated. Correlations that make electrons heavier are left out.", "These are the figures of the magnetic order that is given, and can change much with that order.", "The remaining notes are on the crystal's structure and ground state.", "Rough estimates, from structures that learned potentials relaxed, put some other structures of this formula higher, and DFT didn't calculate them.", "Nearly all the compounds of Fr from which the hull is built are copies of like elements' compounds, so a missing competing phase is likelier than usual.", "Without a U, r²SCAN can turn an insulating oxide or halide with moments into a metal.", "r²SCAN can give a metal moments that are too large, or that the real one lacks, and can choose the wrong order."], "caution": "Some of these results are doubtful; see the notes after them.", "values": {"plasma_frequency_eV": 2.07, "rms_fermi_velocity_1e5_m_per_s": 3.82, "resistivity_times_mean_free_path_1e-16_ohm_m2": 46.0, "lowest_plasma_frequency_eV": 0.15, "highest_plasma_frequency_eV": 2.54, "resistivity_times_mean_free_path_along_best_axis_1e-16_ohm_m2": 30.7, "resistivity_times_mean_free_path_along_worst_axis_1e-16_ohm_m2": null, "spin_polarisation_of_current_percent": -42}, "structure": {"cell": {"a": 4.507, "c": 32.547}, "sites": [["Fr", "4e", 0, 0, 0.298], ["Fr", "4e", 0, 0, 0.4325], ["Ag", "2a", 0, 0, 0], ["Ag", "4e", 0, 0, 0.1355], ["F", "4c", 0, 0.5, 0], ["F", "4e", 0, 0, 0.0699], ["F", "4e", 0, 0, 0.201], ["F", "8g", 0, 0.5, 0.1367]], "relaxed_in": "r²SCAN", "starting_structure": "a guess, made by putting other elements into another crystal's structure, with its cell estimated from like compounds, by learned potentials and a fit to DFT's volumes"}, "ground_state": {"method": "r²SCAN", "program": "dft", "energy_above_hull_meV_per_atom": 17, "magnetic_order": "ferromagnetic", "kind_of_order_is_decided_in_this_method": false}, "notes_on_the_results": {"notes": ["The plasma frequency is 2.54 eV in the ab plane and 0.15 along c, with a root mean square of 2.07.", "The resistivity times λ is 30.7 × 10⁻¹⁶ Ω m² in the ab plane and 7400 along c, with a harmonic mean of 46.0. A product of over 999 isn't given as a value, since it is only rough, and the k-mesh's noise can make it far too low.", "The mean plasma frequency is 1.12 eV for the majority spin and 1.74 eV for the minority spin, which add in squares. In these sums the two spins have 0.10 and 0.11 states per eV and atom, with root-mean-square velocities of 2.99 and 4.45 × 10⁵ m/s. With one relaxation time, the current's spin polarisation is 42%, in favour of the minority spin.", "A plasma frequency under 0.2 eV may be mostly the k-mesh's noise.", "The remaining notes are on the crystal's structure and ground state.", "The magnetic order is undecided, since the lowest states are too close to rank with confidence."]}, "run_times": {"this_property": ["r²SCAN single point with band energies, 5 runs (17 atoms, 256 k-points, spin-polarised): from 43 s (bands at 72 k-points) to 3.7 min (bands at 320 k-points) on 16 vCPUs, summing to 10 min.", "BoltzTraP2, band interpolation and Boltzmann transport, 3 runs (17 atoms, 10 bands): from 3 s (30 irreducible k-points) to 3 s (157 irreducible k-points) on 4 vCPUs (AMD EPYC), summing to 9 s.", "Together these used 2.7 vCPU-hours."]}}